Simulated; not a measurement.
{"property": "nucleation of a metal on a surface: a small cluster, flat against heaped", "metal": "In", "atoms": 6, "substrate": "monolayer h-BN", "series": ["In clusters on monolayer h-BN, by the number of atoms", "Clusters of 6 atoms on monolayer h-BN, by the metal", "Clusters of 6 In atoms, by the substrate"], "slab": "It's one free-standing layer. Its cell has 50 atoms.", "method": "Plane-wave PAW DFT, with a dipole correction, a 2×2 k-mesh and 0.03 eV of Gaussian smearing, from which the energies are extrapolated to none. r²SCAN+rVV10 (cutoff 510 eV) chose the structures. PBEsol (510 eV) and rev-vdW-DF2 (510 eV) relaxed those again wherever they give a value, with no wider search. Each of these has its own lattice constant. HSE06+D3(BJ) (510 eV) gives single points on r²SCAN+rVV10's structures. In the DFT code each final energy had a search for lower electronic states with collinear spins, which doesn't try every magnetic order. There is no spin–orbit, zero-point or thermal term, and no vibrations were calculated. The free atom is in each method's lowest state, which needn't be the real atom's.", "search": "The learned potentials PET-MAD-S v1.6.0 and PET-OMat-S v1.0.0 (with D3) and a third one relaxed 490 random, grown and altered starts, and any that split or came within 4.3 Å of its periodic image was dropped. r²SCAN+rVV10 at 450 eV on a 1×1 k-mesh shifted off Γ began to relax 23 of their low structures, and went on with 8, of which 4 had the full settings. A potential also chose some of the relaxations' steps, but every structure here ends on DFT's own forces (at most 0.06 eV/Å, or 0.08 in the other relaxed methods).", "definitions": "A cluster is heaped if an atom sits on top of others, or stands over 1.2 Å above one and clearly further from the slab, so an upright one counts. Any other is called flat, and can be tilted, puckered or even three-dimensional. Either may be a saddle. One under which a bond of the slab has parted counts apart, as reacted. Reactions, alloying and defects weren't searched for. But for their difference, the energies are of the lower of flat and heaped, and a positive binding is a gain.", "known_errors": "This method missed our own marks against measurements. In r²SCAN+rVV10, dimers' binding on metals had a median error of 47% (0.09 eV; always guessing the measured median gives 34%), too strong in 6 of 14, with the right sign in 10 of 11 changes over 0.1 eV. Lone atoms' binding, nearly all on metals, had a median error of 26% (0.53 eV; always guessing the measured median gives 15%), too strong in 21 of 26, with the right sign in 48 of 62 changes over 0.1 eV. Whether the flat cluster of six is the lower gave the observed wetting in 50 of 59 pairs, and wrongly said 'wets' in 9 and 'does not wet' in 0, while guessing that metals alone are wetted gets 50. No nitride, silica or passivated face was among these. A search of twice the effort from another seed, on 25 random pairs of this sort, ended over 0.1 eV lower for 8 of 129 structures and as much higher for 1 (by at most 1.2 eV, or 11% of that one's binding against free atoms). It found 6 forms that the first hadn't, and missed 3. With a denser mesh (and a metal one layer thicker) or a wider sheet, the binding per atom of 12 clusters of four against free atoms moved by at most 0.09 eV (2%). Heaped less flat moved by at most 0.11 eV (10% of its mean size), but for one case whose new search missed the lowest heap, by 2.0 eV.", "energies_eV": {"heaped less flat, for the whole cluster (positive if flat is lower)": {"r²SCAN+rVV10": -0.29, "PBEsol": -0.37, "rev-vdW-DF2": -0.14, "HSE06+D3(BJ)": -0.09}, "binding per atom, against lone adatoms": {"r²SCAN+rVV10": 1.4, "PBEsol": 1.54, "rev-vdW-DF2": 1.32, "HSE06+D3(BJ)": 1.26}, "binding of the last atom, against a lone adatom": {"r²SCAN+rVV10": 2.23, "PBEsol": 2.52, "rev-vdW-DF2": 2.09}, "binding per atom, against free atoms": {"r²SCAN+rVV10": 1.72, "PBEsol": 1.76, "rev-vdW-DF2": 1.62, "HSE06+D3(BJ)": 1.68}, "binding against two clusters, of 4 and 2 atoms": {"r²SCAN+rVV10": 2.47, "PBEsol": 2.96, "rev-vdW-DF2": 2.36, "HSE06+D3(BJ)": 2.05}, "binding against two clusters, of 3 and 3 atoms": {"r²SCAN+rVV10": 3.04, "PBEsol": 3.54, "rev-vdW-DF2": 2.9}}, "agreement_on_the_sign": {"heaped less flat, for the whole cluster (positive if flat is lower)": "all 4 methods agree", "binding per atom, against lone adatoms": "all 4 methods agree"}, "structures_in_r²SCAN+rVV10": {"surface_cell_ang": [[12.5, 0.0], [6.25, 10.82]], "flat": {"shape": "planar", "raised_atoms": 0, "distances_between_neighbours_ang": [2.84, 2.84, 2.84, 2.84, 2.85, 2.92, 2.92], "each_atom's_nearest_in_the_slab_ang": ["B 3.99", "N 3.49", "B 3.52", "B 4.02", "N 3.52", "N 3.50"], "heights_over_the_clean_slab's_highest_atom_but_H_ang": [3.9, 3.4, 3.4, 3.9, 3.42, 3.43], "largest_move_of_a_slab_atom_but_H_ang": 0.07, "bader_charge_e": 0.15, "atoms'_Hirshfeld_moments_muB": [0.0, -0.1, -0.1, 0.0, 0.1, 0.1], "moment_of_the_cell_muB": 0.0, "highest_filled_and_lowest_empty_level_on_the_mesh_from_the_vacuum_eV": [-4.37, -3.7], "binding_within_the_cluster_lifted_off_and_frozen_eV": 9.05, "binding_of_that_frozen_cluster_to_the_slab_eV": 0.98, "distance_to_its_periodic_image_ang": 6.2, "atoms_from_its_middle_ang": ["In -0.73 1.21 0.33", "In 1.65 2.67 -0.17", "In 3.17 0.17 -0.18", "In 0.74 -1.22 0.33", "In -1.66 -2.66 -0.16", "In -3.17 -0.17 -0.15"], "nearest_slab_atoms_ang": ["N 1.04 2.35 -3.60", "N -2.71 0.19 -3.60", "B 3.54 -0.54 -3.60", "N -1.46 -1.98 -3.61", "N 2.29 0.19 -3.62", "B -3.96 -0.54 -3.60", "B -2.71 -2.70 -3.59", "B 1.04 3.80 -3.58", "B 2.29 1.63 -3.61", "B -0.21 -2.70 -3.59", "N 4.79 0.19 -3.59", "N -2.71 -4.14 -3.57", "B -1.46 -0.53 -3.62", "B -2.71 1.63 -3.58", "N 2.29 4.52 -3.57", "N 3.54 2.35 -3.60", "N -3.96 -1.98 -3.61", "N -0.21 -4.14 -3.56", "B -0.21 1.63 -3.61"]}, "heaped": {"shape": "three-dimensional", "raised_atoms": 2, "distances_between_neighbours_ang": [2.87, 2.88, 2.88, 3.0, 3.01, 3.01, 3.01, 3.02, 3.03], "each_atom's_nearest_in_the_slab_ang": ["B 3.60", "N 3.56", "B 6.16", "B 6.21", "N 3.71", "N 3.59"], "heights_over_the_clean_slab's_highest_atom_but_H_ang": [3.49, 3.51, 6.1, 6.09, 3.5, 3.5], "largest_move_of_a_slab_atom_but_H_ang": 0.07, "bader_charge_e": 0.1, "atoms'_Hirshfeld_moments_muB": [0.3, 0.3, 0.4, 0.4, 0.3, 0.3], "moment_of_the_cell_muB": 2.0, "highest_filled_and_lowest_empty_level_on_the_mesh_from_the_vacuum_eV": [-4.45, -3.72], "binding_within_the_cluster_lifted_off_and_frozen_eV": 9.64, "binding_of_that_frozen_cluster_to_the_slab_eV": 0.67, "distance_to_its_periodic_image_ang": 8.4, "atoms_from_its_middle_ang": ["In 2.06 -0.33 -0.87", "In 0.43 2.05 -0.86", "In -0.81 1.18 1.74", "In 0.82 -1.20 1.72", "In -2.06 0.34 -0.86", "In -0.44 -2.04 -0.87"], "nearest_slab_atoms_ang": ["N 0.12 2.10 -4.41", "N 0.12 -2.23 -4.41", "B 2.62 -0.79 -4.40", "N 1.37 -0.06 -4.44", "B -1.13 -2.95 -4.39", "N -1.13 -0.06 -4.44", "B -2.38 -0.79 -4.41", "B 1.38 1.38 -4.42", "B -1.13 1.38 -4.41", "B 0.12 -0.79 -4.43", "B 0.12 3.54 -4.37", "N -3.63 -0.06 -4.38", "N -2.38 2.10 -4.37", "N 3.87 -0.06 -4.38", "B -3.63 1.38 -4.36", "N 2.62 -2.23 -4.38", "N -2.38 -2.23 -4.41", "B 1.37 -2.95 -4.38"]}}, "states_in_HSE06+D3(BJ)": {"flat": {"moment_of_the_cell_muB": 0.0, "highest_filled_and_lowest_empty_level_on_the_mesh_from_the_vacuum_eV": [-4.35, -3.55]}, "heaped": {"moment_of_the_cell_muB": 2.0, "highest_filled_and_lowest_empty_level_on_the_mesh_from_the_vacuum_eV": [-4.46, -3.51]}, "clean slab": {"band_edges_from_the_vacuum_on_a_3x3_mesh_through_Gamma_eV": [-6.57, -0.9]}, "D3's_part_of_heaped_less_flat_which_can_jump_with_coordination_eV": 0.48}, "lone_adatom": {"binding_against_the_free_atom_eV": {"r²SCAN+rVV10": 0.32, "PBEsol": 0.22, "rev-vdW-DF2": 0.29, "HSE06+D3(BJ)": 0.42}, "in_r²SCAN+rVV10": {"each_atom's_nearest_in_the_slab_ang": ["N 2.98, B 3.27, B 3.30"], "heights_over_the_clean_slab's_highest_atom_but_H_ang": [3.03], "largest_move_of_a_slab_atom_but_H_ang": 0.06, "bader_charge_e": 0.06, "atoms'_Hirshfeld_moments_muB": [0.8], "moment_of_the_cell_muB": 1.0, "highest_filled_and_lowest_empty_level_on_the_mesh_from_the_vacuum_eV": [-2.99, -2.44]}}, "free_atom's_unpaired_electrons": {"r²SCAN+rVV10": 1.0, "PBEsol": 1.0, "rev-vdW-DF2": 1.0, "HSE06+D3(BJ)": 1.0}, "clean_slab_in_r²SCAN+rVV10": {"band_edges_from_the_vacuum_on_a_3x3_mesh_through_Gamma_eV": [-6.04, -0.84]}, "other_runs": "Those of the lone adatom, the clean slab and the other references are in this pair's record of two atoms, and each smaller cluster's in its own.", "run_times": ["relaxations with a learned potential, and not DFT, 5 runs (56 atoms): 1 to 9 s each on one shared H100.", "search for a cluster's structures on the learned potential PET-MAD-S v1.6.0 (56 atoms): 360 s on 8 vCPUs (AMD EPYC).", "search for a cluster's structures on the learned potential PET-OMat-S v1.0.0 (56 atoms): 250 s on 8 vCPUs (AMD EPYC).", "r²SCAN+rVV10 points of a first look at a cluster, in the DFT code, 9 runs (56 atoms): 36 to 301 s each on 8 vCPUs (AMD EPYC, AMD EPYC 9755, Intel Xeon).", "r²SCAN+rVV10 points of a first look at a cluster (first steps chosen on PET-OMat-S v1.0.0, corrected to them), in the DFT code, 6 runs (56 atoms): 62 to 161 s each on 8 vCPUs (AMD EPYC, AMD EPYC 9755, Intel Xeon).", "r²SCAN+rVV10 points of a first look at a cluster (first steps chosen on PET-MAD-S v1.6.0, corrected to them), in the DFT code, 8 runs (56 atoms): 51 to 176 s each on 8 vCPUs (AMD EPYC, AMD EPYC 9755, Intel Xeon).", "r²SCAN+rVV10 points that relax a cluster, in the DFT code, 2 runs (56 atoms): 57 to 61 s each on 8 vCPUs (AMD EPYC 9755, Intel Xeon).", "r²SCAN+rVV10 points that relax a cluster (first steps chosen on PET-OMat-S v1.0.0, corrected to them), in the DFT code, 3 runs (56 atoms): 91 to 237 s each on 8 vCPUs (AMD EPYC).", "r²SCAN+rVV10 points that relax a cluster (first steps chosen on PET-MAD-S v1.6.0, corrected to them), in the DFT code, 3 runs (56 atoms): 40 to 240 s each on 8 vCPUs (AMD EPYC, AMD EPYC 9755).", "r²SCAN+rVV10 points that relax a cluster, with the search for lower states (first steps chosen on PET-OMat-S v1.0.0, corrected to them), in the DFT code, 3 runs (56 atoms): 229 to 448 s each on 16 vCPUs (AMD EPYC, AMD EPYC 9755, Intel Xeon 6975P-C).", "r²SCAN+rVV10 points that relax a cluster, with the search for lower states (first steps chosen on PET-MAD-S v1.6.0, corrected to them), in the DFT code (56 atoms): 464 s on 16 vCPUs (AMD EPYC 9755).", "PBEsol points that relax a cluster, with the search for lower states (first steps chosen on PET-OMat-S v1.0.0, corrected to them), in the DFT code, 2 runs (56 atoms): 143 to 315 s each on 16 vCPUs (AMD EPYC, AMD EPYC 9755).", "rev-vdW-DF2 points that relax a cluster, with the search for lower states (first steps chosen on PET-OMat-S v1.0.0, corrected to them), in the DFT code, 2 runs (56 atoms): 87 to 452 s each on 16 vCPUs (AMD EPYC).", "HSE06+D3(BJ) single point of a cluster on its slab, with the search for lower states, in the DFT code, 2 runs (56 atoms): 453 to 1,070 s each on 32 vCPUs (AMD EPYC).", "r²SCAN+rVV10 single points of a cluster lifted off its slab, with the search for lower states, in the DFT code, 2 runs (6 atoms): 299 to 318 s each on 8 vCPUs (AMD EPYC 9755)."]}